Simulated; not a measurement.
{"formula": "Ag3BiS3", "space_group": "R3c", "property": "surface energy and band edges", "of": {"face": "(2 1 -3 1)", "terminations": ["S, with Ag at 0.36 Å beneath it as cut", "Ag, with Bi at 0.15 Å beneath it as cut"]}, "method": {"name": "r²SCAN on a slab", "program": "dft"}, "notes": ["The cut breaks 6.4 Ag–S (2.46 to 2.74 Å) and 2.1 Bi–S (2.59 Å) bonds per nm², besides 2.1 Ag–Ag (3.12 Å) contacts, for the two new faces together.", "The slab's two sides differ, so its energy and stress are their means, and any pair of numbers is in the order of the terminations.", "The slab is bare and stoichiometric. A learned potential (PET-OMat) chose its cut and starting positions, from which r²SCAN relaxed it, with its middle held.", "The values leave out spin–orbit coupling.", "The remaining notes are on the crystal's structure and ground state.", "r²SCAN puts Cu's and Ag's filled d levels too high, so such a compound's gap is typically 0.6 to 1.1 eV too narrow, and can close.", "With spin–orbit coupling a gap in r²SCAN is usually too narrow, so it needn't be nearer the real one than the gap without."], "caution": "Some of these results are doubtful; see the notes after them.", "values": {"mean_surface_energy_J_per_m2": null, "ionisation_energy_eV": null, "electron_affinity_eV": null}, "structure": {"cell": {"a": 11.275, "c": 8.705}, "sites": [["Ag", "18b", 0.0344, 0.3006, 0], ["Bi", "6a", 0, 0, 0.3194], ["S", "18b", 0.2132, 0.4414, 0.3288]], "relaxed_in": "r²SCAN", "starting_structure": "a guess, made by putting other elements into another crystal's structure, and relaxing or resizing it with learned potentials", "slab": {"atoms": 56, "thickness_A": 13.6, "surface_cell": {"a": 7.13, "b": 13.31, "gamma": 82.4}}}, "ground_state": {"method": "r²SCAN", "program": "dft", "energy_above_hull_meV_per_atom": 16, "magnetic_order": "none"}, "notes_on_the_results": {"notes": ["More than 3.5 Å below the face, neighbouring atoms move 0.7 Å against each other as the slab relaxes, so it may no longer be a piece of this crystal. So its figures are unreliable, and none is given as a value.", "The remaining notes are on the crystal's structure and ground state.", "Another structure of this formula, one built by analogy with a form of Ag₃SbS₃, in space group P2_1/c, lies 11 meV per atom below the crystal."], "on_the_method": {"known_error": "None applies, since it gives no value."}}, "run_times": {"this_property": ["The learned potential PET-OMat, first guess at the structure, which DFT may not use (14 atoms): 13 s on 4 vCPUs (AMD EPYC).", "The learned potential PET-OMat, screening and relaxations of candidate slabs, 5 runs (at most 128 atoms): from 84 s (1 face) to 7.4 min (12 faces) on 16 vCPUs (AMD EPYC), summing to 17 min.", "r²SCAN single point, 24 runs: from 27 s (42 atoms, 9 k-points, cell with vacuum) to 16 min (140 atoms, 28 k-points, cell with vacuum) on 16 vCPUs (Intel Xeon), summing to 84 min.", "r²SCAN single point, 9 runs: from 14 s (14 atoms, 54 k-points) to 60 s (14 atoms, 120 k-points) on 4 vCPUs (Intel Xeon), summing to 4.6 min.", "r²SCAN relaxation in a fixed cell, 5 runs (cell with vacuum): from 30 s (28 atoms, 6 k-points, 8 steps) to 4.8 min (56 atoms, 6 k-points, 12 steps) on 16 vCPUs (Intel Xeon), summing to 9.6 min.", "r²SCAN single point with band energies (42 atoms, 9 k-points, bands at 20 k-points, cell with vacuum): 63 s on 16 vCPUs (Intel Xeon).", "r²SCAN single point with band energies, 2 runs (14 atoms, bands at 1 k-point): 11 s (3×3×3 k-mesh) and 17 s (54 k-points) on 4 vCPUs (Intel Xeon).", "HSE06 single point with band energies (14 atoms, 54 k-points, bands at 3 k-points): 90 s on 16 vCPUs (Intel Xeon).", "HSE06 single point (28 atoms, 4 k-points, cell with vacuum): 65 s on 16 vCPUs (Intel Xeon).", "Together these used 31 vCPU-hours.", "These runs were for 8 cuts of its faces together."]}}